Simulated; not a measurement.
{"formula": "FrIF4", "space_group": "I4/mcm", "property": "Bader charges", "method": {"name": "r²SCAN, with Bader's analysis of the density", "program": "our DFT code", "known_error": "In our tests on over 100 crystals, our DFT code's and VASP's mean charges of an element differed by 0.01 e in the median, and by about 0.3 e at most, in perchlorates, where our DFT code's match a calculation with all the electrons."}, "notes": ["A Bader charge is not an oxidation state: in a salt it's usually smaller, and in an alloy it also counts how the atoms share the space.", "Our own script averages the atoms' charges, and gives any maximum of the density on a bond between two like atoms of a non-metal or metalloid to those atoms.", "The values leave out spin–orbit coupling.", "The remaining notes are on the crystal's structure and ground state.", "Nearly all the compounds of Fr from which the hull is built are copies of like elements' compounds, so a missing competing phase is likelier than usual.", "The gap of a halide in r²SCAN is typically 25 to 35% too narrow, by our tests."], "values": {"mean_charges_e": {"Fr": 0.97, "I": 1.9, "F": -0.72}, "mean_basin_volumes_Å3": {"Fr": 41.6, "I": 26.4, "F": 18.3}}, "structure": {"cell": {"a": 6.953, "c": 12.525}, "sites": [["Fr", "4a", 0, 0, 0.25], ["I", "4d", 0, 0.5, 0], ["F", "16l", 0.1461, 0.6461, 0.1154]], "relaxed_in": "r²SCAN", "starting_structure": "a guess, made by putting other elements into another crystal's structure, with its cell estimated from like compounds, by learned potentials and a fit to DFT's volumes"}, "ground_state": {"method": "r²SCAN", "program": "our DFT code", "energy_above_hull_meV_per_atom": 0, "magnetic_order": "none"}, "notes_on_the_results": {"notes": ["The basins leave out 7% of the cell, where the density is under 0.001 electrons per bohr³."]}, "run_times": {"this_property": ["Our DFT code, r²SCAN single point with Bader charges (12 atoms, 147 k-points): 34 s on 4 vCPUs (Intel Xeon)."]}}